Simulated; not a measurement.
{"property": "how strain changes a point defect's energies", "host": "silicon", "formula": "Si", "defect": "Bi on a site of Si paired with N on a site of Si", "symbol": "Bi_Si–N_Si", "method": "Plane-wave PAW DFT, in a supercell of 256 sites with one k-point away from Γ, Gaussian smearing of 0.01 eV and no symmetry, at 0 K and without vibrations, dispersion or spin–orbit coupling. Each charge starts from its own lowest site, structure and spin, which a search of many sites, rebonded shapes and random moves had found in r²SCAN and HSE06, without strain and with an older build. HSE06 relaxed the atoms to 0.005 eV/Å without strain, and to 0.01 at each strain of the series. DD-r²SCAN and r²SCAN each moved the atoms again, without strain. Each method has its own lattice and elastic constants, and its cutoff's middle is 510 eV in HSE06, 570 eV in DD-r²SCAN and 570 eV in r²SCAN. DD-r²SCAN is a dielectric-dependent global hybrid on r²SCAN, whose 8.5% of exact exchange is the inverse of r²SCAN's optical permittivity. G₀W₀ gives only the slope of the host's gap, on r²SCAN's orbitals and lattice and among 6×6×6 k-points, and warned that its gap or screening isn't converged. Each relaxed cell was searched for lower electronic states. A strained one starts from the unstrained structure and magnetic order, so another form may come lower under strain. Dipoles come from the stress less the perfect supercell's, averaged over the defect's own symmetry.", "known_error": "Against measurements, and as a share of their mean size, HSE06 missed the volumes of 12 dopants in Si, Ge, GaAs and diamond by 20% on average, the pressure shifts of 16 levels in Si, Ge, GaAs and InP by 19%, and the traceless dipoles of 6 defects in Si and diamond by 26%, with every clear sign right. Most of those levels' shifts are largely the band's own. No other host was checked, and so no oxide or nitride.", "definitions": "Strain and stress are positive in tension. The conventional cell's a lies along x and its b in the plane of x and y, and tensors are listed as xx, yy, zz, yz, xz and xy. The elastic dipole is minus the formation energy's slope in the strain, with the atoms' chemical potentials fixed. The relaxation volume is that energy's slope in the pressure, where 1 Å³ is 6.24 meV/GPa. It's the crystal's change of volume at a fixed number of sites. An atom's listed neighbours are only its nearest, and may leave out bonds that are over about a tenth longer. Under biaxial strain the crystal is a film on the named plane with a free face, and under uniaxial stress a bar along the named direction with free sides, both by linear elasticity. Slopes are for the printed orientation under each equivalent plane or direction. The series takes at each sign the one that lowers the energy most, as if the defect could turn.", "notes": [], "host_crystal": {"space_group": "Fd-3m", "a_b_c_Å": {"HSE06": [5.439, 5.439, 5.439], "DD-r²SCAN": [5.438, 5.438, 5.438], "r²SCAN": [5.444, 5.444, 5.444]}, "volume_per_atom_Å3": {"HSE06": 20.11, "DD-r²SCAN": 20.1, "r²SCAN": 20.17}, "bulk_modulus_GPa": {"HSE06": 98, "DD-r²SCAN": 99, "r²SCAN": 97}, "elastic_constants_in_HSE06_GPa": {"C11": 169, "C12": 63, "C44": 81}, "band_gap_eV": {"HSE06": 1.14, "DD-r²SCAN": 1.13, "r²SCAN": 0.77}, "gap_under_pressure_meV_per_GPa": {"HSE06": -17.8, "DD-r²SCAN": -17.0, "r²SCAN": -17.7, "G₀W₀": -15.4}}, "states": [{"charge": 0, "net_spin_μB": 0, "structure_in_HSE06": {"point_group_within_0.04_Å": "3m", "in_words": "One Bi has 3 Si at 2.62 Å and 1 N at 2.98 Å, and lies 0.22 Å from a site of Si, which in the perfect crystal has 4 neighbours at a mean 2.35 Å. One N has 3 Si at 1.83 Å, and lies 0.84 Å from a site of Si, which in the perfect crystal has 4 neighbours at a mean 2.35 Å. The host's other largest moves are Si by 0.41 Å, Si by 0.40 Å and Si by 0.40 Å.", "nearest_atoms_Å": ["Bi 0.86 0.86 0.86", "N -0.86 -0.86 -0.86", "Si 0.61 -1.64 -1.64", "Si -1.64 0.61 -1.64", "Si -1.64 -1.64 0.61", "Si 2.48 2.48 -0.41", "Si -0.41 2.48 2.48", "Si 2.48 -0.41 2.48"]}, "Bader_charges_and_volumes_in_HSE06": "Bi -0.05 e and 31.2 Å³; N -2.30 e and 16.8 Å³", "elastic_dipole_eV": {"HSE06": [-5.5, -5.5, -5.5, 7.0, 7.0, 7.0], "DD-r²SCAN": [-5.2, -5.2, -5.2, 7.1, 7.1, 7.1], "r²SCAN": [-4.9, -4.9, -4.9, 6.9, 6.9, 6.9]}, "relaxation_volume_Å3": {"HSE06": -9.0, "DD-r²SCAN": -8.4, "r²SCAN": -8.2}, "slopes_of_the_formation_energy": {"meV_per_%_of_biaxial_strain": {"(0 0 1), (0 1 0), (1 0 0)": {"HSE06": 69, "DD-r²SCAN": 66, "r²SCAN": 63}}, "meV_per_%_of_strain_under_uniaxial_stress": {"[1 1 0], [0 1 1], [1 0 1]": {"HSE06": -43, "DD-r²SCAN": -45, "r²SCAN": -44}, "[1 -1 0], [1 0 -1], [0 1 -1]": {"HSE06": 107, "DD-r²SCAN": 106, "r²SCAN": 103}}}}], "agreement_of_the_methods": "Each of the defect's volumes and slopes has 3 methods. Of the 4 that aren't close to zero, they agree on every sign, and their range is a median 7% of the largest size.", "series_in_HSE06": {"hydrostatic_pressure": {"volume_change_%": [-1.5, 0.0, 1.5], "pressure_GPa": [1.52, 0.0, -1.42], "band_gap_eV": [1.109, 1.136, 1.162], "charge_0": {"change_in_formation_energy_meV": [-86, 0, 79], "mean_distance_from_Bi_to_its_3_nearest_Si_Å": [2.611, 2.621, 2.631], "mean_distance_from_N_to_its_3_nearest_Si_Å": [1.824, 1.831, 1.838]}}, "biaxial_strain_on_(0 0 1)_unless_another_is_named": {"strain_%": [-2.0, -1.0, 0.0, 1.0, 2.0], "stress_GPa": [-3.92, -1.9, 0.0, 1.8, 3.49], "volume_change_per_unit_strain": 1.26, "band_gap_eV": [0.89, 1.015, 1.136, 0.965, 0.8], "charge_0": {"change_in_formation_energy_meV": [-181, -80, 0, 60, 103], "mean_distance_from_Bi_to_its_3_nearest_Si_Å": [2.605, 2.613, 2.621, 2.629, 2.638], "mean_distance_from_N_to_its_3_nearest_Si_Å": [1.819, 1.825, 1.831, 1.837, 1.844]}}, "uniaxial_stress_along_[1 1 0]_unless_another_is_named": {"strain_%": [-1.0, 0.0, 1.0], "stress_GPa": [-1.76, 0.0, 1.7], "volume_change_per_unit_strain": 0.59, "band_gap_eV": [1.027, 1.136, 1.048], "charge_0": {"direction": ["[1 -1 0]", null, "[1 1 0]"], "change_in_formation_energy_meV": [-110, 0, -48], "mean_distance_from_Bi_to_its_3_nearest_Si_Å": [2.615, 2.621, 2.623], "mean_distance_from_N_to_its_3_nearest_Si_Å": [1.827, 1.831, 1.833]}}}, "run_times": ["HSE06 relaxation and search for lower states of the perfect supercell, in the DFT code (256 atoms): 48 s on one H200.", "HSE06 relaxation and search for lower states, in the DFT code (256 atoms): 56 s on one H100.", "HSE06 relaxations and searches for lower states under strain of the perfect supercell, in the DFT code, 4 runs (256 atoms): 83 to 147 s each on one H200.", "HSE06 relaxations and searches for lower states under strain, in the DFT code (256 atoms): 384 s on one H100.", "DD-r²SCAN relaxation and search for lower states of the perfect supercell, in the DFT code (256 atoms): 62 s on one H200.", "DD-r²SCAN relaxation and search for lower states, in the DFT code (256 atoms): 69 s on one H100.", "r²SCAN relaxation and search for lower states of the perfect supercell, in the DFT code (256 atoms): 229 s on 16 vCPUs (AMD EPYC).", "r²SCAN relaxation and search for lower states, in the DFT code (256 atoms): 210 s on 16 vCPUs (AMD EPYC)."]}